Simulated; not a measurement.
{"series": "Reactions with GeH4 in the gas: oxidative addition, by its Ge–H", "what_changes": "the precursor, which may be a fragment of one or the product of its earlier exchanges, and may never have been made", "about": "These values are gathered from the members' own records, and the series may have further members that aren't given here. A pair of members is compared in the methods that have both. The methods disagree on it if two put it in opposite orders, each by more than any stated margin, and it's otherwise too close to tell if one is within that margin. Signs are counted likewise. A percentage is null where the mean size is within the margin. Agreement between methods doesn't show that they're right.", "quantities": [{"quantity": "the reaction's enthalpy at 298 K, in kJ/mol", "methods_and_checks": ["Single points in def2-TZVPD in PySCF, on ωB97X-D3(BJ) structures (or in a few cases ωB97X-V's) that the learned potential OrbMol-v2 proposed, with harmonic thermal terms. Each is one reaction of free molecules in the gas, which was listed by rule, and the pair may react faster in another way. Against measurements on small molecules, ωB97M-V missed three of our five marks. Its reaction enthalpies are off by 7 kJ/mol on average (8%) in 27 cases with no transition metal, which passed, and by 20 (24%) in 14 with one, which missed. Its 16 rates of abstraction are off threefold on average, which passed. Its 12 other rates are off twentyfold, and their changes between like cases by 106%, which missed. The worst are its only two of transition metals: Ti(NMe2)4 with NH3 is ten million times too slow, for no known reason, and Fe(CO)4 with H2, which changes spin, 20,000 times too fast. Its 20 activation energies are off by 7 kJ/mol (42%), which missed. In that order CCSD(T), which lacks that Ti case, is off by 6%, 16%, elevenfold, eightfold and 21%. Four more cases have no calculated rate. Nearly all the rates are of silanes and germanes, and none is of Mo, W, Ru, Rh or Ir, nor of an exchange between centres, a silylation, an addition to an oxo or a transfer of O."], "members": [{"note": "Its own record has doubts.", "ωB97M-V": -62.6, "PW6B95-D3(BJ)": -56.0, "PBE0-D3(BJ)": -66.1, "r²SCAN-D4": -119.6}, {"note": "Its own record has doubts.", "ωB97M-V": -304.9, "PW6B95-D3(BJ)": -303.7, "PBE0-D3(BJ)": -309.6, "r²SCAN-D4": -307.6}, {"note": "Its own record has doubts.", "ωB97M-V": -304.0, "PW6B95-D3(BJ)": -303.1, "PBE0-D3(BJ)": -309.2, "r²SCAN-D4": -307.9}, {"note": "Its own record has doubts.", "ωB97M-V": -234.1, "PW6B95-D3(BJ)": -228.7, "PBE0-D3(BJ)": -241.5, "r²SCAN-D4": -243.9}, {"note": "Its own record has doubts.", "ωB97M-V": -39.7, "PW6B95-D3(BJ)": -21.4, "PBE0-D3(BJ)": -31.2, "r²SCAN-D4": -30.6}, {"note": "Its own record has doubts.", "ωB97M-V": -289.4, "PW6B95-D3(BJ)": -281.4, "PBE0-D3(BJ)": -291.1, "r²SCAN-D4": -282.2}, {"note": "Its own record has doubts.", "ωB97M-V": -46.3, "PW6B95-D3(BJ)": -28.2, "PBE0-D3(BJ)": -37.7, "r²SCAN-D4": -30.2}, {"note": "Its own record has doubts.", "ωB97M-V": 128.9, "PW6B95-D3(BJ)": 112.4, "PBE0-D3(BJ)": 113.5, "r²SCAN-D4": 105.2}, {"note": "Its own record has doubts.", "ωB97M-V": -140.1, "PW6B95-D3(BJ)": -153.4, "PBE0-D3(BJ)": -151.2, "r²SCAN-D4": -149.9}, {"note": "Its own record has doubts.", "ωB97M-V": 15.3, "PW6B95-D3(BJ)": 20.9, "PBE0-D3(BJ)": 6.2, "r²SCAN-D4": -10.5}, {"note": "Its own record has doubts.", "ωB97M-V": 160.8, "PW6B95-D3(BJ)": 144.7, "PBE0-D3(BJ)": 137.1, "r²SCAN-D4": 105.4}, {"note": "Its own record has doubts.", "ωB97M-V": -11.0, "PW6B95-D3(BJ)": -3.3, "PBE0-D3(BJ)": -16.9, "r²SCAN-D4": -22.2}, {"note": "Its own record has doubts.", "ωB97M-V": -76.3, "PW6B95-D3(BJ)": -72.0, "PBE0-D3(BJ)": -83.0, "r²SCAN-D4": -85.4}, {"note": "Its own record has doubts.", "ωB97M-V": -75.1, "PW6B95-D3(BJ)": -66.3, "PBE0-D3(BJ)": -77.9, "r²SCAN-D4": -76.5}, {"note": "Its own record has doubts.", "ωB97M-V": 24.3, "PW6B95-D3(BJ)": 34.5, "PBE0-D3(BJ)": 19.9, "r²SCAN-D4": 19.6}, {"note": "Its own record has doubts.", "ωB97M-V": 12.4, "PW6B95-D3(BJ)": 21.4, "PBE0-D3(BJ)": 11.7, "r²SCAN-D4": 15.3}, {"note": "Its own record has doubts.", "ωB97M-V": -121.6, "PW6B95-D3(BJ)": -116.4, "PBE0-D3(BJ)": -124.9, "r²SCAN-D4": -126.3}, {"note": "Its own record has doubts.", "ωB97M-V": 19.2, "PW6B95-D3(BJ)": 33.8, "PBE0-D3(BJ)": 28.6, "r²SCAN-D4": 30.6}, {"note": "Its own record has doubts.", "ωB97M-V": -135.6, "PW6B95-D3(BJ)": -135.5, "PBE0-D3(BJ)": -147.3, "r²SCAN-D4": -162.6}, {"note": "Its own record has doubts.", "ωB97M-V": -1.5, "PW6B95-D3(BJ)": 8.6, "PBE0-D3(BJ)": 1.9, "r²SCAN-D4": -8.7}, {"note": "Its own record has doubts.", "ωB97M-V": -161.3, "PW6B95-D3(BJ)": -155.9, "PBE0-D3(BJ)": -170.0, "r²SCAN-D4": -180.5}, {"note": "Its own record has doubts.", "ωB97M-V": -122.0, "PW6B95-D3(BJ)": -115.6, "PBE0-D3(BJ)": -127.8, "r²SCAN-D4": -137.9}, {"note": "Its own record has doubts.", "ωB97M-V": -21.7, "PW6B95-D3(BJ)": -8.8, "PBE0-D3(BJ)": -21.3, "r²SCAN-D4": -25.4}, {"note": "Its own record has doubts.", "ωB97M-V": -202.8, "PW6B95-D3(BJ)": -196.6, "PBE0-D3(BJ)": -210.7, "r²SCAN-D4": -219.1}, {"note": "Its own record has doubts.", "ωB97M-V": -147.7, "PW6B95-D3(BJ)": -144.3, "PBE0-D3(BJ)": -157.8, "r²SCAN-D4": -172.3}, {"note": "Its own record has doubts.", "ωB97M-V": -17.3, "PW6B95-D3(BJ)": -5.9, "PBE0-D3(BJ)": -14.8, "r²SCAN-D4": -17.7}, {"note": "Its own record has doubts. ", "ωB97M-V": -161.9, "PW6B95-D3(BJ)": -164.4, "PBE0-D3(BJ)": -175.6, "r²SCAN-D4": -205.7}, {"note": "Its own record has doubts.", "ωB97M-V": -136.4, "PW6B95-D3(BJ)": -147.6, "PBE0-D3(BJ)": -154.1, "r²SCAN-D4": -189.1}, {"note": "Its own record has doubts.", "ωB97M-V": -149.5, "PW6B95-D3(BJ)": -147.3, "PBE0-D3(BJ)": -160.6, "r²SCAN-D4": -175.1}, {"note": "Its own record has doubts.", "ωB97M-V": -79.9, "PW6B95-D3(BJ)": -69.2, "PBE0-D3(BJ)": -74.4, "r²SCAN-D4": -75.2}, {"note": "Its own record has doubts.", "ωB97M-V": -159.3, "PW6B95-D3(BJ)": -168.8, "PBE0-D3(BJ)": -175.4, "r²SCAN-D4": -206.5}, {"note": "Its own record has doubts.", "ωB97M-V": -84.2, "PW6B95-D3(BJ)": -83.9, "PBE0-D3(BJ)": -92.0, "r²SCAN-D4": -94.8}, {"note": "Its own record has doubts.", "ωB97M-V": -201.0, "PW6B95-D3(BJ)": -194.7, "PBE0-D3(BJ)": -209.9, "r²SCAN-D4": -221.1}, {"note": "Its own record has doubts.", "ωB97M-V": -62.8, "PW6B95-D3(BJ)": -46.4, "PBE0-D3(BJ)": -61.3, "r²SCAN-D4": -68.8}, {"note": "Its own record has doubts. ", "ωB97M-V": -170.6, "PW6B95-D3(BJ)": -169.1, "PBE0-D3(BJ)": -176.3, "r²SCAN-D4": -195.4}, {"note": "Its own record has doubts.", "ωB97M-V": -111.7, "PW6B95-D3(BJ)": -98.4, "PBE0-D3(BJ)": -109.3, "r²SCAN-D4": -103.6}, {"note": "Its own record has doubts.", "ωB97M-V": -142.1, "PW6B95-D3(BJ)": -136.9, "PBE0-D3(BJ)": -152.1, "r²SCAN-D4": -152.6}, {"note": "Its own record has doubts.", "ωB97M-V": -171.9, "PW6B95-D3(BJ)": -155.0, "PBE0-D3(BJ)": -165.3, "r²SCAN-D4": -163.6}, {"note": "Its own record has doubts.", "ωB97M-V": -162.3, "PW6B95-D3(BJ)": -134.7, "PBE0-D3(BJ)": -147.9, "r²SCAN-D4": -143.9}, {"note": "Its own record has doubts.", "ωB97M-V": -231.0, "PW6B95-D3(BJ)": -233.1, "PBE0-D3(BJ)": -239.6, "r²SCAN-D4": -262.5}, {"note": "Its own record has doubts.", "ωB97M-V": -110.4, "PW6B95-D3(BJ)": -96.4, "PBE0-D3(BJ)": -108.6, "r²SCAN-D4": -102.7}, {"note": "Its own record has doubts. ", "ωB97M-V": -187.0, "PW6B95-D3(BJ)": -186.5, "PBE0-D3(BJ)": -192.2, "r²SCAN-D4": -209.5}, {"note": "Its own record has doubts.", "ωB97M-V": -112.4, "PW6B95-D3(BJ)": -100.7, "PBE0-D3(BJ)": -110.3, "r²SCAN-D4": -104.4}, {"note": "Its own record has doubts.", "ωB97M-V": -108.6, "PW6B95-D3(BJ)": -98.3, "PBE0-D3(BJ)": -111.4, "r²SCAN-D4": -106.6}, {"note": "Its own record has doubts.", "ωB97M-V": -154.9, "PW6B95-D3(BJ)": -167.2, "PBE0-D3(BJ)": -163.0, "r²SCAN-D4": -151.5}, {"note": "Its own record has doubts.", "ωB97M-V": -78.9, "PW6B95-D3(BJ)": -56.4, "PBE0-D3(BJ)": -64.2, "r²SCAN-D4": -51.8}, {"note": "Its own record has doubts.", "ωB97M-V": -193.1, "PW6B95-D3(BJ)": -205.0, "PBE0-D3(BJ)": -200.7, "r²SCAN-D4": -191.1}]}, {"quantity": "the enthalpy of the fastest path's highest saddle over the free reactants at 298 K, in kJ/mol", "methods_and_checks": ["Single points in def2-TZVPD in PySCF, on ωB97X-D3(BJ) structures (or in a few cases ωB97X-V's) that the learned potential OrbMol-v2 proposed, with harmonic thermal terms. Each is one reaction of free molecules in the gas, which was listed by rule, and the pair may react faster in another way. Against measurements on small molecules, ωB97M-V missed three of our five marks. Its reaction enthalpies are off by 7 kJ/mol on average (8%) in 27 cases with no transition metal, which passed, and by 20 (24%) in 14 with one, which missed. Its 16 rates of abstraction are off threefold on average, which passed. Its 12 other rates are off twentyfold, and their changes between like cases by 106%, which missed. The worst are its only two of transition metals: Ti(NMe2)4 with NH3 is ten million times too slow, for no known reason, and Fe(CO)4 with H2, which changes spin, 20,000 times too fast. Its 20 activation energies are off by 7 kJ/mol (42%), which missed. In that order CCSD(T), which lacks that Ti case, is off by 6%, 16%, elevenfold, eightfold and 21%. Four more cases have no calculated rate. Nearly all the rates are of silanes and germanes, and none is of Mo, W, Ru, Rh or Ir, nor of an exchange between centres, a silylation, an addition to an oxo or a transfer of O."], "members": [{"member": "Ir(acac)(CO)2 + GeH4 → IrH(GeH3)(acac)(CO)2 (acac is acetylacetonate, C5H7O2)", "note": "Its own record has doubts.", "ωB97M-V": 64.3, "PW6B95-D3(BJ)": 72.4, "PBE0-D3(BJ)": 63.4, "r²SCAN-D4": 63.7}, {"member": "MoCp2 + GeH4 → MoH(GeH3)Cp2 (Cp is cyclopentadienyl, C5H5) (MoCp2 as a triplet)", "note": "Its own record has doubts.", "ωB97M-V": 31.6, "PW6B95-D3(BJ)": 21.1, "PBE0-D3(BJ)": 24.8, "r²SCAN-D4": 27.5}, {"member": "Ni(CO)3 + GeH4 → NiH(GeH3)(CO)3", "note": "Its own record has doubts.", "ωB97M-V": 105.1, "PW6B95-D3(BJ)": 101.5, "PBE0-D3(BJ)": 86.2, "r²SCAN-D4": 69.1}, {"member": "Pt(CH2CHCH2)2 + GeH4 → PtH(CH2CHCH2)2(GeH3)", "note": "Its own record has doubts.", "ωB97M-V": 30.3, "PW6B95-D3(BJ)": 35.0, "PBE0-D3(BJ)": 26.5, "r²SCAN-D4": 29.1}, {"member": "Pt(CH3)2(CO)2 + GeH4 → PtH(GeH3)(CH3)2(CO)2", "note": "Its own record has doubts.", "ωB97M-V": 81.9, "PW6B95-D3(BJ)": 88.3, "PBE0-D3(BJ)": 77.2, "r²SCAN-D4": 77.9}, {"member": "Pt(CH3)2(cod) + GeH4 → PtH(GeH3)(CH3)2(cod) (cod is 1,5-cyclooctadiene, C8H12)", "note": "Its own record has doubts.", "ωB97M-V": 57.3, "PW6B95-D3(BJ)": 62.0, "PBE0-D3(BJ)": 52.6, "r²SCAN-D4": 58.1}, {"member": "PtCl2(CO)2 + GeH4 → PtH(GeH3)Cl2(CO)2", "note": "Its own record has doubts.", "ωB97M-V": 75.3, "PW6B95-D3(BJ)": 87.6, "PBE0-D3(BJ)": 83.1, "r²SCAN-D4": 91.6}, {"member": "Rh(C2H4)2(acac) + GeH4 → RhH(C2H4)2(GeH3)(acac) (acac is acetylacetonate, C5H7O2)", "note": "Its own record has doubts.", "ωB97M-V": 33.5, "PW6B95-D3(BJ)": 39.0, "PBE0-D3(BJ)": 30.9, "r²SCAN-D4": 24.5}, {"member": "Rh(CH2CHCH2)(CO)2 + GeH4 → RhH(CH2CHCH2)(GeH3)(CO)2", "note": "Its own record has doubts.", "ωB97M-V": 7.9, "PW6B95-D3(BJ)": 16.3, "PBE0-D3(BJ)": 3.5, "r²SCAN-D4": 1.2}, {"member": "Rh(Me-amd)(CO)2 + GeH4 → RhH(Me-amd)(GeH3)(CO)2 (Me-amd is N,N'-dimethylacetamidinate, C4H9N2)", "note": "Its own record has doubts.", "ωB97M-V": 39.3, "PW6B95-D3(BJ)": 44.4, "PBE0-D3(BJ)": 35.8, "r²SCAN-D4": 33.4}, {"member": "RhCl(CO)2 + GeH4 → RhH(GeH3)Cl(CO)2", "note": "Its own record has doubts.", "ωB97M-V": -74.4, "PW6B95-D3(BJ)": -68.4, "PBE0-D3(BJ)": -72.1, "r²SCAN-D4": -73.7}, {"member": "RhCl3 + GeH4 → RhH(GeH3)Cl3", "note": "Its own record has doubts.", "ωB97M-V": -35.7, "PW6B95-D3(BJ)": -38.9, "PBE0-D3(BJ)": -44.4, "r²SCAN-D4": -50.8}, {"member": "Ru(CO)3 + GeH4 → RuH(GeH3)(CO)3", "note": "Its own record has doubts.", "ωB97M-V": -126.0, "PW6B95-D3(BJ)": -114.7, "PBE0-D3(BJ)": -123.7, "r²SCAN-D4": -124.7}, {"member": "Ru(PhEt) + GeH4 → RuH(GeH3)(PhEt) (PhEt is ethylbenzene, C8H10) (Ru(PhEt) as a triplet)", "note": "Its own record has doubts.", "ωB97M-V": -107.5, "PW6B95-D3(BJ)": -103.2, "PBE0-D3(BJ)": -115.1, "r²SCAN-D4": -135.2}, {"member": "WCp2 + GeH4 → WH(GeH3)Cp2 (Cp is cyclopentadienyl, C5H5) (WCp2 as a triplet)", "note": "Its own record has doubts.", "ωB97M-V": 26.6, "PW6B95-D3(BJ)": 16.3, "PBE0-D3(BJ)": 19.0, "r²SCAN-D4": 22.4}], "agreement": {"margin": 4.0, "all methods": {"on_each_member's_sign": {"agree": 14, "disagree": 0, "too_close_to_tell": 1}, "on_each_pair's_order": {"agree": 95, "disagree": 5, "too_close_to_tell": 5}}, "PW6B95-D3(BJ) against ωB97M-V": {"on_each_member's_sign": {"agree": 15, "disagree": 0}, "on_each_pair's_order": {"agree": 99, "disagree": 0, "too_close_to_tell": 6}, "mean_difference": 3.28, "mean_absolute_difference_as_percent_of_the_mean_size": 11.6, "mean_absolute_difference_in_changes_between_members_as_percent_of_their_mean_size": 9.9}, "PBE0-D3(BJ) against ωB97M-V": {"on_each_member's_sign": {"agree": 14, "disagree": 0, "too_close_to_tell": 1}, "on_each_pair's_order": {"agree": 99, "disagree": 1, "too_close_to_tell": 5}, "mean_difference": -4.12, "mean_absolute_difference_as_percent_of_the_mean_size": 9.7, "mean_absolute_difference_in_changes_between_members_as_percent_of_their_mean_size": 8.5}, "r²SCAN-D4 against ωB97M-V": {"on_each_member's_sign": {"agree": 14, "disagree": 0, "too_close_to_tell": 1}, "on_each_pair's_order": {"agree": 96, "disagree": 4, "too_close_to_tell": 5}, "mean_difference": -6.36, "mean_absolute_difference_as_percent_of_the_mean_size": 14.9, "mean_absolute_difference_in_changes_between_members_as_percent_of_their_mean_size": 16.8}}}]}